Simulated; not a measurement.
{"material": "P6₃/mmc AuSn(0001) on Immm CsO(010)", "family": "metals on semiconductors and insulators", "design": {"substrate": "CsO", "film": "AuSn", "fit": 1}, "method": "One abrupt interface between two stoichiometric slabs in vacuum, at 0 K, with the film strained to the substrate. Indices are on the axes of each space group's standard setting. Each crystal was relaxed beforehand in r²SCAN+rVV10 in VASP. The learned potential PET-MAD ranked its faces and endings, and with D3 chose the arrangement, and but for magnetic metals and some other magnets set the film's thinning and inner displacements and each slab's far face, which DFT holds as they are. r²SCAN+rVV10 in our DFT code (PAW, 480 eV, dipole correction) relaxed up to 6 Å on each side of the interface, and the same atoms of each slab alone, for up to three pairs of endings. The values are those of the pair with the highest work of separation less the cost of its two cuts, which is the potential's less what the bare slabs gain in DFT. Band edges are those of the unstrained bulk crystals in HSE06, plus any spin–orbit shift from r²SCAN in VASP, lined up by the atoms' potentials in each slab's middle, and followed to the interface along any field there.", "check_against_measurements": {"summary": "The barriers were compared with published measurements on 249 pairs, whatever face was measured and with a pair's two barriers related by its measured gap, and were 0.45 eV off for electrons and 0.53 for holes (root mean square), with the largest misses on wide gaps. Their differences between two substrates under one metal beat predicting none, though for electrons only narrowly without the gaps of over 5 eV, but those between two metals on one substrate didn't: they were 0.44 eV off against 0.38, though 70% of those measured at 0.2 eV or more had the right sign. The works were compared with those of 62 pairs, mostly from liquid drops on ceramics or glass and then raised by 28% (the median by which the solid metals' calculated surface energies exceed their liquids' measured surface tensions), and were 0.76 J/m² too high on average, most of all on nitrides, SiC and diamond, and their differences were worse than predicting none (1.04 against 0.54 J/m²). The dipole is unchecked. Where two metals' barriers were calculated to differ by 0.65 eV or more, the measured difference was typically a third of that, so a ranking of metals is the calculation's, and may not hold in real contacts. The 25 electron barriers that were calculated at 0.6 eV or less, with 1.5 eV or more for holes, were 0.5 eV too low on average. About a fifth of the library was added after this comparison: most of its magnets, ordered alloys and semimetals, every crystal of over 24 atoms, and those with Pr, Nd or a noble gas. Eleven electron barriers with those metals, seven of them Cr's, were then 0.77 eV off, or 0.43 without Cr on BN, which was 2.2 eV too low. Three more were stopped unfinished.", "properties": {"electron barrier": {"bar": "missed, with an error in a change of substrate of 0.63 eV, against a bar of 0.40 and 1.31 for predicting no change", "least_change_taken_as_resolved": "0.65 eV"}, "hole barrier": {"bar": "missed, with an error in a change of substrate of 0.80 eV, against a bar of 0.40 and 1.71 for predicting no change", "least_change_taken_as_resolved": "0.8 eV"}}, "failed": {"a barrier's change between two metals on one substrate": "an error of 0.44 eV, against a bar of 0.40 and 0.38 for predicting no change", "work of separation": "an error in a change of 1.04 J/m², against a bar of 0.45 and 0.54 for predicting no change"}}, "known_limit": "Against measurements of liquid metals on crystals with a gap, this method's works of separation did worse than predicting no change. They are those of ideal, clean faces, and can be many times the measured ones, above all on diamond, SiC and nitrides. Our DFT code often warns that a k-mesh, which is shifted off Γ, lacks the crystal's symmetry. For 107 bulk crystals with that warning, the HSE06 gaps were within 0.1 eV of VASP's. Its effect on the slabs is untested.", "warnings": ["Nothing tests how far the two crystals would react in time, or whether this interface could be grown. Other faces, endings or oxygen contents can give very different values."], "caution": "Some of these results are doubtful; see the notes after them.", "substrate": {"formula": "CsO", "space_group": "Immm", "lattice_lengths_A": [4.281, 6.384, 7.485], "face": "(010)", "cells_in_the_ending": 1, "outer_planes_before_relaxing": "O, Cs₂ at 0.8 Å, O at 1.5 Å", "on_the_relaxed_bare_face": "each element's outermost atom lies at a depth of 0.0 Å for O and 0.6 Å for Cs", "hse06_gap_eV": 3.23, "r2scan_rvv10_gap_without_spin_orbit_coupling_eV": 2.08, "spin_orbit_coupling_included": true, "bare_ionisation_energy_eV": 3.23, "bare_electron_affinity_eV": -0.0}, "film": {"formula": "AuSn", "space_group": "P6_3/mmc", "lattice_lengths_A": [4.334, 4.334, 5.586], "face": "(0001)", "cells_in_the_ending": 1, "outer_planes_before_relaxing": "Au, Sn at 1.4 Å, Au at 2.8 Å", "on_the_relaxed_bare_face": "each element's outermost atom lies at a depth of 0.0 Å for Au and 1.4 Å for Sn", "note": "The lattice lengths are the unstrained crystal's, and the bare levels the strained film's.", "bare_work_function_eV": 4.7}, "fit": "2 cells of AuSn(0001) on 1 of CsO(010), with [11-20] along [100], in 32.0 Å² and 44 atoms; the film is strained by −0.3% and −1.2% in the plane and +1.0% along its normal", "values": {"electron_barrier_eV": 2.38, "hole_barrier_eV": 0.84, "work_of_separation_J_per_m2": 0.85, "shortest_distance_across_A": 2.22, "interface_dipole_eV": 2.32}, "standard_errors": {}, "definitions": {"electron_barrier_eV": "The substrate's conduction edge less the Fermi level.", "hole_barrier_eV": "The Fermi level less the substrate's valence edge.", "work_of_separation_J_per_m2": "The energy to part the interface into two relaxed slabs, with the film still strained.", "shortest_distance_across_A": "The shortest distance between an atom of the substrate and one of the film.", "interface_dipole_eV": "How far joining raises the film's levels against the substrate's, from where a common vacuum level puts them."}, "search": ["the learned potential PET-MAD, with D3's dispersion, relaxed 32 placings of 2 pairs of endings, and has a work of separation of 0.83 J/m² for this one", "CsO ends, before relaxing and in one cell of its face, in O, Cs₂ at 0.8 Å, O at 1.5 Å", "AuSn ends, before relaxing and in one cell of its face, in Au, Sn at 1.4 Å, Au at 2.8 Å"], "other_endings": ["in the same DFT with AuSn ending in Sn, Au at 1.4 Å, Sn at 2.8 Å, which ranks 0.27 J/m² behind: electron barrier 1.82 eV, hole barrier 1.41 eV, dipole +2.55 eV and work of separation 0.58 J/m², with a bare work function of 4.37 eV for AuSn and Sn–O nearest across (its joined cell's furthest atom, of Sn, moved 0.29 Å)"], "bonding": "shortest distance across 2.22 Å (Au–O, the film's atom first); contacts within 1.17 times their covalent radii and 0.7 Å of both atoms' shortest: Au–O 3.1 per nm² at 2.22 Å, Au–Cs 12.5 per nm² at 3.69–3.76 Å, Sn–Cs 3.1 per nm² at 4.00 Å", "structure": {"cell_A": [[4.281, 0.0, 0.0], [0.0, 7.485, 0.0], [0.0, 0.0, 44.8]], "symbols": "O Cs Cs O O Cs Cs O O Cs Cs O O Cs Cs O O Cs Cs O O Cs Cs O Sn Au Sn Au Sn Au Sn Au Sn Au Sn Au Sn Au Sn Au Sn Au Sn Au", "substrate_atoms": 24, "positions_from_the_learned_potential_A": [[4.28, 0.01, 6.56], [2.14, 1.79, 7.11], [2.14, 5.7, 7.1], [4.28, 7.48, 8.06], [2.14, 3.74, 9.59], [4.28, 5.59, 10.37], [0.0, 1.9, 10.38], [2.14, 3.74, 11.11], [0.0, 0.0, 12.79], [2.14, 1.86, 13.54], [2.14, 5.62, 13.54], [0.0, 0.0, 14.3], [2.14, 3.74, 15.98], [0.0, 5.6, 16.74], [0.0, 1.88, 16.74], [2.14, 3.74, 17.49], [4.27, 0.03, 19.16], [2.12, 1.87, 19.92], [2.14, 5.67, 20.0], [4.27, 0.05, 20.66], [2.02, 3.74, 22.34], [0.12, 5.88, 23.39], [4.19, 2.04, 23.1], [2.29, 4.14, 23.74], [2.1, 5.5, 38.24], [4.24, 6.76, 37.0], [4.24, 4.28, 35.55], [4.24, 6.77, 34.11], [2.1, 5.51, 32.69], [4.24, 6.77, 31.28], [4.25, 4.3, 29.87], [4.27, 6.73, 28.42], [2.12, 5.68, 27.07], [2.12, 0.48, 25.63], [4.24, 1.76, 38.24], [2.1, 3.02, 37.0], [2.1, 0.54, 35.55], [2.1, 3.03, 34.11], [4.24, 1.77, 32.69], [2.1, 3.03, 31.28], [2.11, 0.52, 29.88], [2.12, 3.04, 28.49], [4.23, 1.7, 27.09], [1.99, 3.28, 25.77]], "relaxed_positions_A": [[4.28, 0.01, 6.56], [2.14, 1.79, 7.11], [2.14, 5.7, 7.1], [4.28, 7.48, 8.06], [2.14, 3.74, 9.59], [4.28, 5.59, 10.37], [0.0, 1.9, 10.38], [2.14, 3.74, 11.11], [0.0, 0.0, 12.79], [2.14, 1.86, 13.54], [2.14, 5.62, 13.54], [0.0, 0.0, 14.3], [2.14, 3.74, 15.98], [0.0, 5.6, 16.74], [0.0, 1.88, 16.74], [2.14, 3.74, 17.49], [4.27, 0.08, 19.19], [2.13, 1.93, 19.92], [2.13, 5.72, 19.97], [4.27, 0.08, 20.68], [2.13, 3.75, 22.35], [-0.0, 5.88, 23.29], [4.26, 2.07, 23.06], [2.13, 4.18, 23.76], [2.11, 5.49, 38.26], [4.25, 6.75, 37.03], [4.25, 4.27, 35.57], [4.25, 6.76, 34.13], [2.11, 5.5, 32.71], [4.25, 6.75, 31.3], [4.25, 4.27, 29.82], [4.25, 6.69, 28.43], [2.11, 5.63, 27.01], [2.12, 0.44, 25.59], [4.25, 1.75, 38.26], [2.11, 3.01, 37.03], [2.11, 0.53, 35.57], [2.11, 3.01, 34.13], [4.25, 1.75, 32.71], [2.11, 3.01, 31.3], [2.11, 0.51, 29.87], [2.11, 2.98, 28.48], [4.25, 1.65, 27.04], [2.11, 3.2, 25.75]], "largest_force_eV_per_A": 0.04}, "notes_on_the_results": {"warnings": ["The joined cell has rearranged, moving an atom of Au in AuSn by 2.4 Å, and another search could end elsewhere.", "Alone, the slab of AuSn has rearranged, moving an atom of Au by 2.6 Å, much as in the joined cell. Its bare levels are that slab's, and the work is measured against it."]}, "run_times": ["structure search with the learned potential PET-MAD and D3 (44 atoms): 92 s on 16 vCPUs (AMD EPYC).", "r²SCAN+rVV10 potentials and edges of a bulk crystal in our DFT code (4 atoms): 12 s on 16 vCPUs (AMD EPYC).", "HSE06 band edges of a bulk crystal in our DFT code (4 atoms): 8 s on 16 vCPUs (AMD EPYC).", "r²SCAN+rVV10 relaxation of a slab in our DFT code, 5 runs (20 to 44 atoms): 17 to 100 s each on 16 vCPUs (AMD EPYC, Intel Xeon).", "r²SCAN+rVV10 single point of a slab in our DFT code, 5 runs (20 to 44 atoms): 28 to 132 s each on 16 vCPUs (AMD EPYC, Intel Xeon)."]}